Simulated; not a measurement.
{"formula": "Y5As2O10Br", "space_group": "C2/m", "property": "orbital make-up of the electronic states", "method": {"name": "r²SCAN, with Löwdin's projections of the states", "program": "our DFT code", "known_error": "In our tests on 61 crystals, our DFT code and VASP agreed within 0.05 eV on a centre and 1 point on a share nine times in ten, but another choice of orbitals often changes a share by 10 to 60% of itself, and typically moves a centre by 0.1 eV, or by 0.3 for an early metal's d and 0.7 for a metal's p."}, "notes": ["Our DFT code projects the states on free atoms' orbitals, made orthogonal by Löwdin's method, and our own script averages over energy, so counts and shares are approximate.", "A shell's centre is the mean energy of the middle 80% of its filled states, over all its element's atoms, and its marks are the means around their 10% and 90% points. Its count includes its share of the bonds, so a formally empty shell has one too.", "What a shell has below the lowest energy that is counted, as in the 2s bands of N, O and F, is left out, so its count can be short.", "Energies are from the valence-band top, and states are counted down to −12 eV, or −17 for As 4s. A shell may have gaps between its marks, so its centre is a mean and needn't be a level. Weight in a distant band can pull a mark far out, and the centre too.", "The shares of the highest filled and the lowest empty state are means over any states that are degenerate with them. Those within 0.3 eV can differ, since a flatter band nearby can outweigh that state.", "The rest of the states lies in shells that aren't named, such as most elements' outer s, or in no orbital, as between the atoms. Most metals' empty p shells aren't projected on, so their neighbours' counts and shares take in part of that weight.", "The d shell of Y is wide enough to take in part of the neighbours' states, so its weight in the filled states can be too high.", "These states are calculated without spin–orbit coupling, which would split Br 4p.", "The remaining notes are on the crystal's structure and ground state.", "The gap in r²SCAN is typically 20 to 30% too narrow, by our tests."], "structure": {"cell": {"a": 11.992, "b": 5.542, "c": 8.761, "beta": 115.49}, "sites": [["Y", "2a", 0, 0, 0], ["Y", "4i", 0.257, 0, 0.8809], ["Y", "4i", 0.4999, 0, 0.2895], ["As", "4i", 0.2166, 0, 0.3919], ["O", "4i", 0.3668, 0, 0.4064], ["O", "8j", 0.1194, 0.2525, 0.9117], ["O", "8j", 0.1425, 0.238, 0.2409], ["Br", "2c", 0, 0, 0.5]], "relaxed_in": "r²SCAN", "starting_structure": "a guess, made by putting other elements into another crystal's structure, and relaxing or resizing it with learned potentials"}, "values": {"filled_shells": {"Y 4d": {"electrons_per_atom": 1.2, "centre_eV": -3.22, "lower_mark_eV": -5.2, "upper_mark_eV": -1.7}, "As 4s": {"electrons_per_atom": 1.3, "centre_eV": -7.04, "lower_mark_eV": -9.7, "upper_mark_eV": -0.3}, "As 4p": {"electrons_per_atom": 1.8, "centre_eV": -4.28, "lower_mark_eV": -5.7, "upper_mark_eV": -0.5}, "O 2p": {"electrons_per_atom": 4.9, "centre_eV": -2.92, "lower_mark_eV": -5.4, "upper_mark_eV": -1.3}, "Br 4p": {"electrons_per_atom": 5.4, "centre_eV": -2.15, "lower_mark_eV": -3.9, "upper_mark_eV": -0.5}}, "shares_within_0.3_eV_of_the_valence_band_top_percent": {"O 2p": 35, "Br 4p": 25, "As 4s": 18, "As 4p": 15, "Y 4d": 4, "the rest": 3}, "shares_within_0.3_eV_of_the_conduction_band_bottom_percent": {"As 4p": 46, "O 2p": 21, "Y 4d": 18, "As 4s": 1, "the rest": 13}, "shares_of_the_highest_filled_state_percent": {"O 2p": 28, "As 4s": 24, "Br 4p": 24, "As 4p": 15, "Y 4d": 6, "the rest": 3}, "shares_of_the_lowest_empty_state_percent": {"As 4p": 49, "O 2p": 21, "Y 4d": 15, "the rest": 15}}, "ground_state": {"method": "r²SCAN", "program": "our DFT code", "energy_above_hull_meV_per_atom": 3, "magnetic_order": "none"}, "run_times": {"this_property": ["Our DFT code, r²SCAN single point with density of states (18 atoms, 6×6×6 k-mesh, 12×12×12 k-mesh for the density of states): 2.1 min on 16 vCPUs (Intel Xeon)."]}}